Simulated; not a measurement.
{"formula": "TlGdSiS4", "space_group": "P2_1", "property": "Bader charges", "method": {"name": "r²SCAN+rVV10, with Bader's analysis of the density", "program": "our DFT code", "known_error": "In our tests on over 100 crystals, our DFT code's and VASP's mean charges of an element differed by 0.01 e in the median, and by about 0.3 e at most, in perchlorates, where our DFT code's match a calculation with all the electrons."}, "notes": ["A Bader charge is not an oxidation state: in a salt it's usually smaller, and in an alloy it also counts how the atoms share the space.", "Our own script averages the atoms' charges, and gives any maximum of the density on a bond between two like atoms of a non-metal or metalloid to those atoms.", "The values leave out spin–orbit coupling.", "The remaining notes are on the crystal's structure and ground state.", "The gap in r²SCAN+rVV10 is typically 20 to 30% too narrow, by our tests.", "With spin–orbit coupling a gap in r²SCAN+rVV10 is usually too narrow, so it needn't be nearer the real one than the gap without.", "r²SCAN+rVV10 can choose the wrong magnetic order, or give one to a crystal that really has none."], "caution": "The crystal's structure or ground state is in some doubt; see the notes after the results.", "values": {"mean_charges_e": {"Tl": 0.7, "Gd": 1.96, "Si": 2.7, "S": -1.34}, "mean_basin_volumes_Å3": {"Tl": 30.5, "Gd": 16.7, "Si": 5.3, "S": 29.6}}, "structure": {"cell": {"a": 6.39, "b": 6.564, "c": 8.574, "beta": 108.3}, "sites": [["Tl", "2a", 0.2352, 0, 0.432], ["Gd", "2a", 0.2675, 0.0166, 0.9476], ["Si", "2a", 0.2859, 0.4827, 0.1808], ["S", "2a", 0.0852, 0.4349, 0.9333], ["S", "2a", 0.0924, 0.4835, 0.3383], ["S", "2a", 0.4829, 0.7496, 0.2085], ["S", "2a", 0.4752, 0.7462, 0.7745]], "relaxed_in": "r²SCAN+rVV10", "starting_structure": "a guess, made by putting other elements into another crystal's structure, and relaxing or resizing it with learned potentials"}, "ground_state": {"method": "r²SCAN+rVV10", "program": "our DFT code", "energy_above_hull_meV_per_atom": 0, "magnetic_order": "antiferromagnetic", "kind_of_order_is_decided_in_this_method": false}, "notes_on_the_results": {"notes": ["The remaining notes are on the crystal's structure and ground state.", "The magnetic order is undecided, since the lowest states are too close to rank with confidence.", "The gap depends on the order: in r²SCAN+rVV10 and on the same k-points, another state, with a net moment of 7.0 μB per formula unit, has a gap that is 0.07 eV narrower."]}, "run_times": {"this_property": ["Our DFT code, r²SCAN+rVV10 single point with Bader charges (14 atoms, 120 k-points, spin-polarised): 58 s on 16 vCPUs (AMD EPYC)."]}}